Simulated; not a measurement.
{"subject": "Diffusion of F along the coincidence interface of Ru(0001) with Ti-terminated TiN(111)", "series": ["Solutes and the host's own atoms diffusing along the coincidence interface of Ru(0001) with Ti-terminated TiN(111), in which the moving element changes", "Diffusion of F along interfaces of Ru (hcp), in which the liner or cap changes"], "method": "Plane-wave PAW r²SCAN, at a cutoff of 570 eV, with no spin–orbit coupling, zero-point energy, tunnelling or entropy. The periodic cell has 187 sites and one defect, 10.8 Å from its images. Its size is fixed, as are the atoms at its second interface, 12.9 Å away through the Ru and 9.5 Å on the other side. The perfect crystal's cell has 96 sites, and meshes that are about as dense. A learned potential proposed the defect's forms and the hops between them, some of several atoms at once, from 4.5 Å into the Ru, where heights are negative, to 1.0 Å beyond the interface. The guest wasn't tried on the sites of the TiN or inside that, where it may lie lower. An optimiser of ours then relaxed on r²SCAN's forces the forms that might be lowest, and the forms and saddles of the lowest routes, aiming at 0.03 eV/Å, on 4 k-points and with a Gaussian smearing of 0.25 eV. Those runs had no spin. It passed by those of the host's hops that the potential, corrected by the case's DFT results, put about 0.3 eV or more under their route's top. Hops in which atoms pass from site to site in a ring round the cell were left out. Each relaxed hop was traced from end to end, in steps that move no atom by more than about 1 Å, so a short one may have no points but its ends and its top. No frequencies were calculated. Each energy is a single point on 25 k-points, with a search for lower electronic states, extrapolated from a smearing of 0.15 eV. There the program solves a few k-points and interpolates to the rest, and the search's trials take a coarser mesh. The other methods are such single points on r²SCAN's deciding structures, on 25 k-points, scaled to their own volume of Ru: PBEsol (510 eV, lengths × 0.9954) and RPBE (510 eV, lengths × 1.0116). Lengths, charges and moments are r²SCAN's. A route is a chain of hops that carries F on without end, at least partly along the named direction, and its migration barrier is its highest point over that defect's lowest form. A guest and its vacancy or extra atom travel together, within about half the cell's width, so routes on which they part are left out. Each activation energy counts from the lowest state in its own cell, so where the interface binds the mover it can have a higher one than the crystal and still carry more. An activation energy adds the cost of forming that defect from the lowest state of F in the same cell, with the host's atoms taken from or given to the perfect crystal.", "known_errors": "In random cases without a gap, a second search, twice as hard and on another potential, changed the easiest direction's value by 0.03 eV on average (2% of the mean value), and by over 0.1 eV in 4 of 32, and the other direction's by 0.02 eV on average (1% of the mean value), and by over 0.1 eV in 3 of 32. In tests, mostly of metals' grain boundaries, a new search in a cell of about twice the area changed the easiest direction's value by 0.15 eV on average (8% of the mean value), and by over 0.1 eV in 7 of 12, and the other direction's by 0.13 eV on average (6% of the mean value), and by over 0.1 eV in 3 of 11. One ordered boundary or interface at 0 K isn't a real one, which is more disordered and has many routes.", "lab_check": "This sort missed its lab check, of activation energies along wires' interfaces. Differences between liners or caps were off by 0.39 eV, or 128% of their measured size. Real liners and caps are often amorphous, and ours are crystals.", "clean_interface": {"method": "r²SCAN", "surface_cells_of_wire_and_partner": [16, 13], "angle_between_their_shortest_lattice_vectors_deg": 13.9, "wire_strain_percent": 0, "partner_principal_strains_percent": [0.3, 0.3], "wire_thickness_A": 12.9, "partner_thickness_A": 9.5, "wire_atoms_in_a_full_layer": 16, "wire_atoms_added_at_the_interface": 0, "wires_outer_layers": [{"atoms": 16, "spacing_from_the_partners_first_layer_A": 2.24}], "pairs_across_the_interface": {"Ru-N": {"shortest_A": 3.45}, "Ru-Ti": {"shortest_A": 2.41, "within_3.67_A": {"pairs_per_nm2": 53.3, "mean_A": 2.99}}}, "work_of_separation_J_m2": 5.19, "work_of_parting_one_layer_within_the_wire_J_m2": 4.95, "found_by": "learned potentials' searches over translations and the number of the wire's atoms, with the lowest forms relaxed in r²SCAN. The orientation and termination were chosen, and the interface was kept sharp."}, "in_the_perfect_crystal": [{"defect": "F on a site", "searched": {"PET-MAD": {"starts": 5, "forms": 1}, "r²SCAN": {"forms": 1}}, "forms": [{"form": "A", "F": {"neighbours_A": {"Ru": [2.14, 2.15, 2.15]}, "next_atom_beyond_those_A": 2.85, "Voronoi_volume_A3": 13.5, "from_the_nearest_Ru_site_A": 0.73, "Bader_charge_e": -0.68}, "over_the_lowest_form_eV": {"r²SCAN": 0.0}}], "lowest_form_over_the_lowest_state_of_F_here_eV": {"r²SCAN": 0.0, "PBEsol": 0.0, "RPBE": 0.0}}, {"defect": "F in place of Ru, with one Ru vacancy", "not_calculated": "The learned potential put this defect's forms, and any routes that it found, over 1 eV above another's."}, {"defect": "F as an interstitial", "searched": {"PET-MAD": {"starts": 23, "forms": 2, "paths": 28}, "r²SCAN": {"forms": 2, "paths": 4, "further_tops_looked_at": 2}}, "forms": [{"form": "A", "F": {"neighbours_A": {"Ru": [1.93, 1.98, 1.98, 1.98]}, "next_atom_beyond_those_A": 2.79, "Voronoi_volume_A3": 10.5, "Bader_charge_e": -0.7}, "over_the_lowest_form_eV": {"r²SCAN": 0.0}}, {"form": "B", "F": {"neighbours_A": {"Ru": [1.99, 1.99, 1.99, 2.31, 2.32, 2.32]}, "next_atom_beyond_those_A": 3.18, "Voronoi_volume_A3": 9.8, "Bader_charge_e": -0.73}, "over_the_lowest_form_eV": {"r²SCAN": 0.23}}], "lowest_form_over_the_lowest_state_of_F_here_eV": {"r²SCAN": 1.39, "PBEsol": 1.48, "RPBE": 1.5}, "main_hops": [{"hop": 1, "between_forms": ["B", "B"], "atoms_that_move_A": [["F", 2.13]], "F_at_the_top": {"neighbours_A": {"Ru": [1.89, 1.89, 1.89]}, "next_atom_beyond_those_A": 2.69, "Voronoi_volume_A3": 10.0, "Bader_charge_e": -0.7}, "top_over_its_two_ends_eV": {"r²SCAN": [0.32, 0.32]}, "top_over_the_lowest_form_eV": {"r²SCAN": 0.55}}], "lowest_route_in_any_direction": {"hops_in_a_repeat": 2, "repeat_A": 4.26, "highest_hop": 1, "migration_barrier_eV": {"r²SCAN": 0.55, "PBEsol": 0.45, "RPBE": 0.44}}}], "at_the_interface": [{"defect": "F on a site", "searched": {"PET-MAD": {"starts": 28, "forms": 12}, "r²SCAN": {"forms": 3}}, "forms": [{"form": "A", "F": {"height_A": 0.17, "neighbours_A": {"Ti": [2.01, 2.1, 2.14], "Ru": [2.28, 2.32]}, "next_atom_beyond_those_A": 2.66, "Voronoi_volume_A3": 12.7, "from_the_nearest_Ru_site_A": 1.98, "Bader_charge_e": -0.82}, "over_the_lowest_form_eV": {"r²SCAN": 0.0}}], "lowest_form_over_the_lowest_state_of_F_here_eV": {"r²SCAN": 0.69, "PBEsol": 0.87, "RPBE": 0.62}}, {"defect": "F in place of Ru, with one Ru vacancy", "searched": {"PET-MAD": {"starts": 292, "forms": 258, "paths": 333}, "r²SCAN": {"forms": 15, "paths": 9, "further_tops_looked_at": 11}}, "forms": [{"form": "A", "F": {"height_A": -0.0, "neighbours_A": {"Ti": [2.04, 2.07, 2.23], "Ru": [2.24]}, "next_atom_beyond_those_A": 2.72, "Voronoi_volume_A3": 15.2, "from_the_nearest_Ru_site_A": 1.91, "Bader_charge_e": -0.82}, "emptiest_Ru_site_before_it_was_emptied": {"height_A": -1.21, "neighbours_A": {"Ti": [2.41], "Ru": [2.59, 2.59, 2.63, 2.67, 2.67, 2.68, 2.68, 2.69, 2.75]}, "next_atom_beyond_those_A": 3.48, "Voronoi_volume_A3": 14.1}, "nearest_atom_to_that_site_now_A": 1.92, "F_to_that_A": 1.92, "over_the_lowest_form_eV": {"r²SCAN": 0.0}}, {"form": "B", "F": {"height_A": -0.01, "neighbours_A": {"Ti": [2.06, 2.11, 2.12]}, "next_atom_beyond_those_A": 2.47, "Voronoi_volume_A3": 15.9, "from_the_nearest_Ru_site_A": 1.4, "Bader_charge_e": -0.83}, "emptiest_Ru_site_before_it_was_emptied": {"height_A": -1.11, "neighbours_A": {"Ti": [2.54, 2.89], "Ru": [2.63, 2.64, 2.64, 2.64, 2.66, 2.69, 2.73, 2.75, 2.8]}, "next_atom_beyond_those_A": 3.24, "Voronoi_volume_A3": 14.2}, "nearest_atom_to_that_site_now_A": 2.14, "F_to_that_A": 2.14, "over_the_lowest_form_eV": {"r²SCAN": 0.81}}, {"form": "C", "F": {"height_A": -0.22, "neighbours_A": {"Ti": [2.07, 2.13, 2.24], "Ru": [2.46, 2.72], "N": [2.49]}, "next_atom_beyond_those_A": 3.14, "Voronoi_volume_A3": 15.2, "from_the_nearest_Ru_site_A": 1.21, "Bader_charge_e": -0.82}, "emptiest_Ru_site_before_it_was_emptied": {"height_A": -1.21, "neighbours_A": {"Ti": [2.41], "Ru": [2.59, 2.59, 2.63, 2.67, 2.67, 2.68, 2.68, 2.69, 2.75]}, "next_atom_beyond_those_A": 3.48, "Voronoi_volume_A3": 14.1}, "nearest_atom_to_that_site_now_A": 2.16, "F_to_that_A": 2.16, "over_the_lowest_form_eV": {"r²SCAN": 0.86}}, {"form": "D", "F": {"height_A": 0.05, "neighbours_A": {"Ti": [2.0, 2.07, 2.12]}, "next_atom_beyond_those_A": 2.71, "Voronoi_volume_A3": 15.9, "from_the_nearest_Ru_site_A": 1.22, "Bader_charge_e": -0.82}, "emptiest_Ru_site_before_it_was_emptied": {"height_A": -1.1, "neighbours_A": {"Ti": [2.55, 2.86], "Ru": [2.64, 2.65, 2.65, 2.66, 2.67, 2.68, 2.73, 2.73, 2.79]}, "next_atom_beyond_those_A": 3.27, "Voronoi_volume_A3": 14.3}, "nearest_atom_to_that_site_now_A": 2.46, "F_to_that_A": 2.58, "over_the_lowest_form_eV": {"r²SCAN": 1.26}}, {"form": "E", "F": {"height_A": 0.04, "neighbours_A": {"Ti": [1.98, 2.08, 2.12]}, "next_atom_beyond_those_A": 2.67, "Voronoi_volume_A3": 14.6, "from_the_nearest_Ru_site_A": 1.17, "Bader_charge_e": -0.82}, "emptiest_Ru_site_before_it_was_emptied": {"height_A": -1.11, "neighbours_A": {"Ti": [2.54, 2.89], "Ru": [2.63, 2.64, 2.64, 2.64, 2.66, 2.69, 2.73, 2.75, 2.8]}, "next_atom_beyond_those_A": 3.24, "Voronoi_volume_A3": 14.2}, "nearest_atom_to_that_site_now_A": 2.45, "F_to_that_A": 2.98, "over_the_lowest_form_eV": {"r²SCAN": 1.73}}], "lowest_form_over_the_lowest_state_of_F_here_eV": {"r²SCAN": 1.27, "PBEsol": 1.53, "RPBE": 1.05}, "main_hops": [{"hop": 1, "between_forms": ["B", "C"], "atoms_that_move_A": [["Ru", 2.76], ["F", 1.56]], "F_at_the_top": {"height_A": -0.29, "neighbours_A": {"Ti": [1.97, 2.18], "Ru": [2.23]}, "next_atom_beyond_those_A": 2.49, "Voronoi_volume_A3": 13.5, "Bader_charge_e": -0.8}, "top_over_its_two_ends_eV": {"r²SCAN": [1.93, 1.88]}, "top_over_the_lowest_form_eV": {"r²SCAN": 2.74}}, {"hop": 2, "between_forms": ["one that isn't listed", "one that isn't listed"], "atoms_that_move_A": [["Ru", 2.5]], "Ru_at_the_top": {"height_A": -0.94, "neighbours_A": {"Ti": [2.49, 2.64], "Ru": [2.5, 2.52, 2.59]}, "next_atom_beyond_those_A": 2.91, "Voronoi_volume_A3": 17.1, "Bader_charge_e": -0.66}, "top_over_the_lowest_form_eV": {"r²SCAN": 2.92}}, {"hop": 3, "between_forms": ["one that isn't listed", "one that isn't listed"], "atoms_that_move_A": [["Ru", 2.59]], "Ru_at_the_top": {"height_A": -0.98, "neighbours_A": {"Ti": [2.43, 2.7, 2.84], "Ru": [2.47, 2.6, 2.62, 3.0]}, "next_atom_beyond_those_A": 3.22, "Voronoi_volume_A3": 18.0, "Bader_charge_e": -0.67}, "top_over_the_lowest_form_eV": {"r²SCAN": 2.92}}, {"hop": 4, "between_forms": ["D", "E"], "atoms_that_move_A": [["Ru", 3.0]], "Ru_at_the_top": {"height_A": -1.03, "neighbours_A": {"F": [2.31], "Ti": [2.48, 2.76], "Ru": [2.51, 2.56, 2.8, 2.86]}, "next_atom_beyond_those_A": 3.28, "Voronoi_volume_A3": 17.3, "Bader_charge_e": -0.42}, "top_over_its_two_ends_eV": {"r²SCAN": [1.72, 1.25]}, "top_over_the_lowest_form_eV": {"r²SCAN": 2.98}}], "lowest_route_along_[2-1-10]": {"hops_in_a_repeat": 21, "repeat_A": {"[2-1-10]": 5.41, "[01-10]": 9.37}, "highest_hop": 4, "migration_barrier_eV": {"r²SCAN": 2.98, "PBEsol": 3.06, "RPBE": 2.84}}, "lowest_route_along_[01-10]": {"hops_in_a_repeat": 21, "repeat_A": {"[2-1-10]": 5.41, "[01-10]": 9.37}, "highest_hop": 4, "migration_barrier_eV": {"r²SCAN": 2.98, "PBEsol": 3.06, "RPBE": 2.84}}}, {"defect": "F as an interstitial", "searched": {"PET-MAD": {"starts": 144, "forms": 42, "paths": 74}, "r²SCAN": {"forms": 6, "paths": 6, "further_tops_looked_at": 3}}, "forms": [{"form": "A", "F": {"height_A": 0.42, "neighbours_A": {"Ti": [2.02, 2.02, 2.02], "Ru": [2.39, 2.4, 2.4], "N": [2.54, 2.54, 2.54]}, "next_atom_beyond_those_A": 3.04, "Voronoi_volume_A3": 10.4, "Bader_charge_e": -0.81}, "over_the_lowest_form_eV": {"r²SCAN": 0.0}}, {"form": "B", "F": {"height_A": 0.5, "neighbours_A": {"Ti": [1.98, 2.0, 2.0], "Ru": [2.19, 2.41], "N": [2.46, 2.52, 2.53]}, "next_atom_beyond_those_A": 2.84, "Voronoi_volume_A3": 9.9, "Bader_charge_e": -0.81}, "over_the_lowest_form_eV": {"r²SCAN": 0.5}}, {"form": "C", "F": {"height_A": 0.54, "neighbours_A": {"Ti": [1.96, 1.96, 2.02], "Ru": [2.11]}, "next_atom_beyond_those_A": 2.43, "Voronoi_volume_A3": 9.7, "Bader_charge_e": -0.81}, "over_the_lowest_form_eV": {"r²SCAN": 0.83}}, {"form": "D", "F": {"height_A": 0.36, "neighbours_A": {"Ti": [1.94, 1.97, 2.05], "Ru": [1.96], "N": [2.17]}, "next_atom_beyond_those_A": 2.77, "Voronoi_volume_A3": 10.1, "Bader_charge_e": -0.8}, "over_the_lowest_form_eV": {"r²SCAN": 1.6}}, {"form": "E", "F": {"height_A": 0.36, "neighbours_A": {"Ti": [1.94, 1.99, 2.03], "Ru": [1.96], "N": [2.17]}, "next_atom_beyond_those_A": 2.68, "Voronoi_volume_A3": 10.1, "Bader_charge_e": -0.8}, "over_the_lowest_form_eV": {"r²SCAN": 1.63}}], "lowest_form_over_the_lowest_state_of_F_here_eV": {"r²SCAN": 0.0, "PBEsol": 0.0, "RPBE": 0.0}, "main_hops": [{"hop": 1, "between_forms": ["C", "D"], "atoms_that_move_A": [["F", 1.46]], "F_at_the_top": {"height_A": 0.42, "neighbours_A": {"Ti": [1.9, 1.92, 2.42], "Ru": [1.95], "N": [2.2]}, "next_atom_beyond_those_A": 2.86, "Voronoi_volume_A3": 10.5, "Bader_charge_e": -0.79}, "top_over_its_two_ends_eV": {"r²SCAN": [0.9, 0.13]}, "top_over_the_lowest_form_eV": {"r²SCAN": 1.73}}, {"hop": 2, "between_forms": ["E", "B"], "atoms_that_move_A": [["F", 1.63]], "F_at_the_top": {"height_A": 0.4, "neighbours_A": {"Ti": [1.89, 1.93, 2.4], "Ru": [1.94], "N": [2.2]}, "next_atom_beyond_those_A": 2.91, "Voronoi_volume_A3": 10.7, "Bader_charge_e": -0.79}, "top_over_its_two_ends_eV": {"r²SCAN": [0.17, 1.29]}, "top_over_the_lowest_form_eV": {"r²SCAN": 1.79}}, {"hop": 3, "between_forms": ["B", "D"], "atoms_that_move_A": [["F", 1.91]], "F_at_the_top": {"height_A": 0.16, "neighbours_A": {"Ti": [1.97, 1.99, 2.46], "Ru": [2.07, 2.26, 2.39], "N": [2.3]}, "next_atom_beyond_those_A": 3.06, "Voronoi_volume_A3": 10.1, "Bader_charge_e": -0.81}, "top_over_its_two_ends_eV": {"r²SCAN": [1.51, 0.42]}, "top_over_the_lowest_form_eV": {"r²SCAN": 2.02}}, {"hop": 4, "between_forms": ["C", "E"], "atoms_that_move_A": [["F", 1.76]], "F_at_the_top": {"height_A": 0.34, "neighbours_A": {"Ti": [1.92, 1.93, 2.47], "Ru": [2.03, 2.42], "N": [2.24]}, "next_atom_beyond_those_A": 2.74, "Voronoi_volume_A3": 10.0, "Bader_charge_e": -0.81}, "top_over_its_two_ends_eV": {"r²SCAN": [1.21, 0.41]}, "top_over_the_lowest_form_eV": {"r²SCAN": 2.04}}], "lowest_route_along_[2-1-10]": {"hops_in_a_repeat": 8, "repeat_A": {"[2-1-10]": 5.41, "[01-10]": 9.37}, "highest_hop": 4, "migration_barrier_eV": {"r²SCAN": 2.04, "PBEsol": 1.92, "RPBE": 1.81}}, "lowest_route_along_[01-10]": {"hops_in_a_repeat": 8, "repeat_A": {"[2-1-10]": 5.41, "[01-10]": 9.37}, "highest_hop": 4, "migration_barrier_eV": {"r²SCAN": 2.04, "PBEsol": 1.92, "RPBE": 1.81}}}], "result": {"in the perfect crystal": {"carried_in_r²SCAN_by": "F as an interstitial", "activation_energy_eV": {"r²SCAN": 1.94, "PBEsol": 1.92, "RPBE": 1.95}}, "along [2-1-10]": {"carried_in_r²SCAN_by": "F as an interstitial", "activation_energy_eV": {"r²SCAN": 2.04, "PBEsol": 1.92, "RPBE": 1.81}}, "along [01-10]": {"carried_in_r²SCAN_by": "F as an interstitial", "activation_energy_eV": {"r²SCAN": 2.04, "PBEsol": 1.92, "RPBE": 1.81}}, "segregation_energy_eV_negative_if_bound": {"r²SCAN": -3.58, "PBEsol": -3.61, "RPBE": -3.23}, "easiest_top_over_the_lowest_state_in_the_perfect_crystal_eV": {"r²SCAN": -1.54, "PBEsol": -1.69, "RPBE": -1.42}, "easiest_direction_less_the_perfect_crystal_eV": {"r²SCAN": 0.1, "PBEsol": -0.01, "RPBE": -0.14}, "agreement": "The methods disagree on the sign. In RPBE the activation energy is lower along the interface. In r²SCAN the activation energy is higher along the interface. In PBEsol the difference is within 0.05 eV of zero. They span 0.24 eV, or 171% of the largest.", "with_the_segregation_energy_counted": {"about": "That difference plus the segregation energy is the change in the activation energy of the flux of F, while it's dilute and in equilibrium with the perfect crystal. A strongly bound one soon fills its sites, and then gains less.", "easiest_direction_less_the_perfect_crystal_eV": {"r²SCAN": -3.48, "PBEsol": -3.62, "RPBE": -3.37}, "agreement": "The methods agree on the sign. In r²SCAN, PBEsol and RPBE that flux has a lower activation energy along the interface. They span 0.25 eV, or 7% of the largest."}, "log10_rates": {"about": "The common logarithm of (kT/h) exp(−E/kT), per second, with that activation energy as E. The prefactor is assumed, and entropies and correlation are left out, so it may be off by a few powers of ten.", "at_100_C": {"easiest direction": {"r²SCAN": -14.7, "PBEsol": -13.0, "RPBE": -11.6, "spread": 3.1}, "perfect crystal": {"r²SCAN": -13.3, "PBEsol": -13.0, "RPBE": -13.4, "spread": 0.4}}, "at_400_C": {"easiest direction": {"r²SCAN": -2.1, "PBEsol": -1.2, "RPBE": -0.4, "spread": 1.7}, "perfect crystal": {"r²SCAN": -1.4, "PBEsol": -1.2, "RPBE": -1.5, "spread": 0.3}}}}, "structures": {"of": "F as an interstitial, at the interface, relaxed in r²SCAN", "cell_A": [[10.8172, 0.0, 0.0], [-5.4086, 9.368, 0.0], [5.4086, -3.1227, 22.3658]], "interface_at_z_A": 11.18, "symbols": "Ru Ru Ru Ru Ru Ru Ru Ru Ru Ru Ru Ru Ru Ru Ru Ru N N N N N N N N N N N N N Ti Ti Ti Ti Ti Ti Ti Ti Ti Ti Ti Ti Ti Ru Ru Ru Ru Ru Ru Ru Ru Ru Ru Ru Ru Ru Ru Ru Ru Ru Ru Ru Ru Ru Ru Ru Ru Ru Ru Ru Ru Ru Ru Ru Ru Ru Ru Ru Ru Ru Ru Ru Ru Ru Ru Ru Ru Ru Ru Ru Ru Ru Ru Ru Ru Ru Ru Ru Ru Ru Ru Ru Ru Ru Ru Ru Ru Ru Ru Ru Ru Ru Ru Ru Ru Ru Ru Ru Ru Ru Ru Ru Ru Ti Ti Ti Ti Ti Ti Ti Ti Ti Ti Ti Ti Ti N N N N N N N N N N N N N Ti Ti Ti Ti Ti Ti Ti Ti Ti Ti Ti Ti Ti N N N N N N N N N N N N N Ti Ti Ti Ti Ti Ti Ti Ti Ti Ti Ti Ti Ti F", "lowest_form_A": [[1.18, 5.91, 21.86], [5.34, -1.08, 21.86], [3.97, 1.2, 21.75], [2.53, 3.52, 21.76], [3.86, 5.81, 21.76], [8.02, -1.2, 21.86], [6.76, 1.18, 21.76], [5.32, 3.51, 21.74], [6.6, 5.89, 21.74], [10.68, -1.15, 21.75], [9.41, 1.17, 21.76], [8.02, 3.59, 21.74], [9.32, 6.0, 21.76], [13.42, -1.06, 21.76], [12.06, 1.21, 21.77], [10.7, 3.58, 21.75], [9.99, 3.34, 18.35], [12.06, 1.21, 18.32], [2.09, 4.08, 18.36], [14.12, -0.96, 18.36], [4.12, 1.94, 18.35], [5.0, 4.84, 18.37], [0.02, 6.22, 18.4], [6.19, -0.24, 18.4], [7.04, 2.65, 18.37], [7.91, 5.51, 18.37], [8.33, -2.35, 18.4], [9.15, 0.51, 18.36], [11.24, -1.65, 18.35], [8.7, 2.21, 19.55], [10.82, 0.04, 19.5], [11.66, 2.86, 19.5], [12.87, -2.19, 19.55], [2.87, 0.72, 19.5], [3.78, 3.61, 19.55], [9.57, 5.0, 19.54], [4.91, -1.5, 19.53], [5.77, 1.47, 19.54], [6.65, 4.33, 19.54], [1.76, 5.74, 19.53], [7.88, -0.61, 19.53], [4.61, 6.52, 19.54], [10.68, 0.44, 1.58], [9.36, 2.78, 1.55], [8.01, 5.11, 1.52], [6.64, 7.45, 1.55], [2.59, 0.4, 1.58], [1.26, 2.78, 1.58], [-0.08, 5.11, 1.53], [-1.46, 7.43, 1.53], [5.28, 0.41, 1.53], [3.95, 2.76, 1.55], [2.61, 5.13, 1.53], [1.24, 7.46, 1.5], [7.97, 0.44, 1.53], [6.64, 2.77, 1.52], [5.3, 5.12, 1.52], [3.93, 7.48, 1.53], [9.33, -0.35, 3.65], [7.99, 1.99, 3.64], [6.65, 4.33, 3.64], [5.28, 6.67, 3.64], [1.23, -0.36, 3.66], [-0.12, 2.0, 3.66], [-1.46, 4.34, 3.64], [-2.82, 6.66, 3.64], [3.95, -0.37, 3.65], [2.61, 1.99, 3.66], [1.25, 4.35, 3.65], [-0.11, 6.67, 3.64], [6.64, -0.36, 3.64], [5.3, 1.98, 3.64], [3.95, 4.34, 3.64], [2.59, 6.68, 3.64], [7.99, 0.44, 5.81], [6.65, 2.78, 5.81], [5.3, 5.11, 5.81], [3.93, 7.45, 5.81], [10.69, 0.43, 5.76], [9.34, 2.8, 5.8], [7.99, 5.11, 5.81], [6.63, 7.43, 5.8], [2.59, 0.42, 5.76], [1.25, 2.78, 5.76], [-0.12, 5.12, 5.81], [-1.47, 7.44, 5.81], [5.3, 0.43, 5.81], [3.97, 2.77, 5.8], [2.6, 5.12, 5.81], [1.24, 7.46, 5.81], [9.33, -0.35, 7.89], [8.01, 2.01, 7.93], [6.64, 4.33, 7.96], [5.27, 6.66, 7.93], [12.03, -0.37, 7.84], [10.7, 2.02, 7.84], [9.34, 4.36, 7.93], [7.97, 6.68, 7.93], [3.95, -0.37, 7.89], [2.61, 1.98, 7.84], [1.25, 4.35, 7.89], [-0.12, 6.68, 7.93], [6.65, -0.35, 7.93], [5.32, 1.98, 7.93], [3.95, 4.31, 7.93], [2.59, 6.66, 7.93], [8.02, 0.45, 10.07], [6.68, 2.77, 10.1], [5.27, 5.08, 10.09], [3.88, 7.51, 10.08], [10.61, 0.42, 9.86], [9.44, 2.84, 10.08], [7.98, 5.15, 10.1], [6.54, 7.51, 10.08], [2.64, 0.36, 9.85], [1.27, 2.86, 9.85], [-0.04, 5.14, 10.08], [-1.5, 7.47, 10.08], [5.28, 0.35, 10.08], [3.94, 2.66, 10.07], [2.59, 5.08, 10.08], [1.24, 7.46, 10.06], [7.52, 7.2, 12.31], [9.51, 5.06, 12.29], [5.02, -1.44, 12.33], [0.71, 3.04, 12.3], [1.64, 5.81, 12.33], [7.88, -0.74, 12.33], [3.09, 0.76, 12.29], [3.73, 3.65, 12.31], [4.59, 6.44, 12.29], [10.74, -0.17, 12.3], [5.85, 1.49, 12.29], [6.65, 4.33, 12.3], [8.7, 2.14, 12.31], [-1.64, 6.73, 13.5], [0.39, 4.61, 13.51], [1.24, 7.45, 13.53], [2.48, 2.44, 13.45], [3.31, 5.32, 13.5], [9.54, -1.23, 13.51], [4.62, 0.25, 13.51], [5.39, 3.15, 13.47], [6.26, 6.01, 13.47], [12.51, -0.48, 13.45], [7.47, 0.94, 13.5], [8.3, 3.83, 13.47], [10.38, 1.66, 13.45], [7.91, 5.52, 14.68], [9.97, 3.37, 14.68], [0.0, 6.24, 14.69], [12.06, 1.21, 14.64], [2.08, 4.11, 14.69], [2.91, 6.99, 14.69], [3.33, -0.96, 14.69], [4.16, 1.94, 14.68], [4.99, 4.83, 14.68], [11.23, -1.69, 14.68], [6.22, -0.23, 14.69], [7.05, 2.64, 14.68], [9.13, 0.48, 14.69], [9.56, 5.04, 15.93], [11.64, 2.89, 15.9], [1.66, 5.77, 15.94], [2.91, 0.73, 15.9], [3.74, 3.62, 15.91], [4.58, 6.5, 15.93], [4.99, -1.44, 15.94], [5.81, 1.45, 15.93], [6.65, 4.33, 15.92], [12.9, -2.16, 15.91], [7.9, -0.71, 15.94], [8.72, 2.16, 15.91], [10.81, 0.01, 15.9], [8.32, 3.83, 17.16], [10.39, 1.68, 17.15], [0.41, 4.57, 17.17], [12.48, -0.47, 17.15], [2.48, 2.42, 17.15], [3.33, 5.3, 17.17], [9.15, 6.72, 17.17], [4.56, 0.25, 17.17], [5.38, 3.14, 17.16], [6.25, 6.02, 17.16], [6.65, -1.91, 17.2], [7.47, 0.97, 17.17], [9.57, -1.19, 17.17], [12.06, 1.21, 11.6]], "top_of_the_easiest_route_A": [[1.18, 5.91, 21.86], [5.34, -1.08, 21.86], [3.97, 1.2, 21.75], [2.53, 3.52, 21.76], [3.86, 5.81, 21.76], [8.02, -1.2, 21.86], [6.76, 1.18, 21.76], [5.32, 3.51, 21.74], [6.6, 5.89, 21.74], [10.68, -1.15, 21.75], [9.41, 1.17, 21.76], [8.02, 3.59, 21.74], [9.32, 6.0, 21.76], [13.42, -1.06, 21.76], [12.06, 1.21, 21.77], [10.7, 3.58, 21.75], [9.99, 3.34, 18.35], [12.06, 1.21, 18.32], [2.09, 4.08, 18.36], [14.12, -0.96, 18.36], [4.12, 1.94, 18.35], [5.0, 4.84, 18.37], [0.02, 6.22, 18.4], [6.19, -0.24, 18.4], [7.04, 2.65, 18.37], [7.91, 5.51, 18.37], [8.33, -2.35, 18.4], [9.15, 0.51, 18.36], [11.24, -1.65, 18.35], [8.7, 2.21, 19.55], [10.82, 0.04, 19.5], [11.66, 2.86, 19.5], [12.87, -2.19, 19.55], [2.87, 0.72, 19.5], [3.78, 3.61, 19.55], [9.57, 5.0, 19.54], [4.91, -1.5, 19.53], [5.77, 1.47, 19.54], [6.65, 4.33, 19.54], [1.76, 5.74, 19.53], [7.88, -0.61, 19.53], [4.61, 6.52, 19.54], [10.69, 0.44, 1.58], [9.36, 2.78, 1.54], [8.02, 5.11, 1.51], [6.64, 7.45, 1.54], [2.6, 0.4, 1.58], [1.27, 2.78, 1.58], [-0.07, 5.11, 1.52], [-1.45, 7.43, 1.52], [5.28, 0.41, 1.52], [3.96, 2.76, 1.54], [2.62, 5.13, 1.52], [1.25, 7.45, 1.5], [7.98, 0.44, 1.52], [6.65, 2.76, 1.51], [5.3, 5.12, 1.51], [3.94, 7.48, 1.52], [9.35, -0.35, 3.64], [8.01, 1.99, 3.63], [6.66, 4.33, 3.63], [5.3, 6.67, 3.63], [1.24, -0.36, 3.66], [-0.1, 2.0, 3.66], [-1.45, 4.34, 3.63], [-2.81, 6.66, 3.63], [3.96, -0.37, 3.64], [2.62, 1.99, 3.66], [1.27, 4.34, 3.64], [-0.09, 6.67, 3.63], [6.66, -0.36, 3.63], [5.32, 1.98, 3.63], [3.96, 4.33, 3.63], [2.61, 6.68, 3.63], [8.02, 0.44, 5.8], [6.67, 2.78, 5.8], [5.32, 5.11, 5.8], [3.96, 7.46, 5.8], [10.71, 0.43, 5.78], [9.37, 2.79, 5.8], [8.01, 5.11, 5.78], [6.65, 7.44, 5.79], [2.6, 0.42, 5.77], [1.27, 2.77, 5.78], [-0.09, 5.11, 5.78], [-1.45, 7.44, 5.78], [5.34, 0.43, 5.78], [3.99, 2.77, 5.79], [2.63, 5.11, 5.8], [1.27, 7.46, 5.79], [9.37, -0.34, 7.91], [8.04, 2.01, 7.92], [6.67, 4.33, 7.93], [5.3, 6.66, 7.92], [12.05, -0.36, 7.88], [10.73, 2.01, 7.87], [9.37, 4.35, 7.9], [7.97, 6.67, 7.87], [3.97, -0.32, 7.85], [2.64, 1.97, 7.86], [1.29, 4.32, 7.89], [-0.06, 6.67, 7.87], [6.69, -0.34, 7.92], [5.34, 1.98, 7.9], [3.98, 4.3, 7.91], [2.62, 6.66, 7.92], [8.05, 0.44, 10.07], [6.71, 2.77, 10.08], [5.3, 5.06, 10.09], [3.91, 7.49, 10.06], [10.72, 0.5, 9.96], [9.45, 2.86, 10.07], [7.96, 5.12, 10.02], [6.58, 7.48, 10.08], [2.6, 0.37, 9.96], [1.34, 2.76, 9.96], [0.04, 5.06, 9.95], [-1.47, 7.52, 9.79], [5.32, 0.36, 10.07], [4.0, 2.65, 10.06], [2.63, 5.09, 10.06], [1.28, 7.44, 10.02], [7.53, 7.18, 12.36], [9.48, 4.83, 12.35], [5.07, -1.26, 12.38], [0.71, 2.91, 12.3], [1.66, 5.8, 12.33], [7.87, -0.74, 12.32], [2.97, 0.81, 12.32], [3.72, 3.66, 12.28], [4.6, 6.46, 12.28], [10.83, -0.12, 12.31], [5.84, 1.51, 12.28], [6.64, 4.32, 12.3], [8.7, 2.1, 12.3], [-1.68, 6.74, 13.66], [0.38, 4.59, 13.48], [1.22, 7.45, 13.52], [2.46, 2.45, 13.44], [3.3, 5.32, 13.48], [9.55, -1.22, 13.48], [4.58, 0.31, 13.52], [5.37, 3.16, 13.47], [6.26, 6.01, 13.48], [12.51, -0.47, 13.45], [7.46, 0.95, 13.5], [8.27, 3.79, 13.5], [10.38, 1.62, 13.44], [7.88, 5.52, 14.74], [9.97, 3.34, 14.69], [-0.03, 6.25, 14.7], [12.05, 1.2, 14.64], [2.05, 4.1, 14.66], [2.89, 6.99, 14.68], [3.3, -0.94, 14.72], [4.14, 1.96, 14.68], [4.97, 4.84, 14.68], [11.23, -1.68, 14.68], [6.23, -0.22, 14.71], [7.04, 2.64, 14.69], [9.14, 0.48, 14.67], [9.56, 5.03, 15.94], [11.64, 2.88, 15.9], [1.66, 5.77, 15.94], [2.9, 0.74, 15.91], [3.73, 3.63, 15.92], [4.57, 6.5, 15.93], [4.98, -1.43, 15.95], [5.8, 1.46, 15.94], [6.63, 4.33, 15.93], [12.89, -2.16, 15.93], [7.89, -0.71, 15.94], [8.71, 2.15, 15.92], [10.81, 0.01, 15.9], [8.32, 3.83, 17.17], [10.39, 1.68, 17.16], [0.41, 4.57, 17.18], [12.48, -0.47, 17.16], [2.48, 2.42, 17.15], [3.32, 5.3, 17.17], [9.15, 6.72, 17.18], [4.56, 0.25, 17.18], [5.38, 3.14, 17.16], [6.24, 6.02, 17.17], [6.65, -1.92, 17.21], [7.47, 0.97, 17.17], [9.56, -1.19, 17.17], [-1.05, 6.54, 11.52]]}, "run_times": ["search for forms and paths on the learned potential PET-MAD, 21 runs (95 to 188 atoms): 2 to 1,142 s each on 8 vCPUs (AMD EPYC, Intel Xeon).", "search for forms and paths on the learned potential PET-MAD, 2 runs (186 to 188 atoms): 2,464 to 4,939 s each on 16 vCPUs (AMD EPYC).", "force constants on the learned potential PET-MAD, from which DFT's optimiser starts, 13 runs (186 to 188 atoms): 49 to 241 s each on 8 vCPUs (AMD EPYC, Intel Xeon).", "r²SCAN relaxations of forms, paths and saddles in the DFT code, 20 runs (186 to 188 atoms): 14 to 189 s each on one H100.", "r²SCAN single point, with a search for lower electronic states, in the DFT code, 25 runs (96 to 188 atoms): 33 to 147 s each on one H100.", "PBEsol stresses of the perfect crystal, for its lattice, in the DFT code (2 atoms): 13 s on 16 vCPUs (AMD EPYC).", "PBEsol single point, with a search for lower electronic states, in the DFT code, 8 runs (186 to 188 atoms): 43 to 86 s each on one H100.", "RPBE stresses of the perfect crystal, for its lattice, in the DFT code (2 atoms): 13 s on 16 vCPUs (AMD EPYC).", "RPBE single point, with a search for lower electronic states, in the DFT code, 8 runs (186 to 188 atoms): 45 to 80 s each on one H100.", "r²SCAN relaxations of forms, paths and saddles in the DFT code, 8 runs (96 to 97 atoms): 221 to 1,678 s each on 8 vCPUs (AMD EPYC 9755, Intel Xeon).", "PBEsol single point, with a search for lower electronic states, in the DFT code, 4 runs (96 to 97 atoms): 311 to 858 s each on 8 vCPUs (AMD EPYC, AMD EPYC 9755).", "RPBE single point, with a search for lower electronic states, in the DFT code, 4 runs (96 to 97 atoms): 413 to 688 s each on 8 vCPUs (AMD EPYC, AMD EPYC 9755)."]}